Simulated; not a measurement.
{"material": "R3m MoS₂(0001) on C2/m Lu₂Si₂O₇(110)", "family": "junctions of semiconductors and insulators", "design": {"substrate": "Lu2Si2O7", "film": "MoS2 R3m", "fit": 1}, "method": "One abrupt interface between two stoichiometric slabs in vacuum, at 0 K, with the film strained to the substrate. Indices are on the axes of each space group's standard setting. Each crystal was relaxed beforehand in r²SCAN+rVV10 in VASP. The learned potential PET-MAD ranked its faces and endings, and with D3 chose the arrangement, and but for magnetic metals and some other magnets set the film's thinning and inner displacements and each slab's far face, which DFT holds as they are. r²SCAN+rVV10 in our DFT code (PAW, 480 eV, dipole correction) relaxed up to 6 Å on each side of the interface, and the same atoms of each slab alone, for up to three pairs of endings. The values are those of the pair with the highest work of separation less the cost of its two cuts, which is the potential's less what the bare slabs gain in DFT. Band edges are those of the unstrained bulk crystals in HSE06, plus any spin–orbit shift from r²SCAN in VASP, lined up by the atoms' potentials in each slab's middle, and followed to the interface along any field there.", "check_against_measurements": {"summary": "The valence offsets were compared with published measurements on 103 pairs, whatever face was measured, and the conduction offsets on 40, many of them derived from measured gaps. They were 0.91 and 0.93 eV off (root mean square). Half of the valence offsets were within 0.38 eV, but 19 missed by over 1 eV, and the worst by 3.9 eV. Sorted afterwards, those with a face that is said to be made neutral by a partly filled plane, or with a warning of a field, did no better than predicting no change, and those with a gap of over 6 eV were about 1.2 eV off. The work and the dipole are unchecked. About a fifth of the library was added after this comparison: most of its magnets, ordered alloys and semimetals, every crystal of over 24 atoms, and those with Pr, Nd or a noble gas.", "properties": {"valence offset": {"bar": "missed, with a mean error in a change of 0.92 eV, against a bar of 0.35 and 1.76 for predicting no change", "least_change_taken_as_resolved": "0.95 eV"}, "conduction offset": {"bar": "missed, with a mean error in a change of 0.70 eV, against a bar of 0.35 and 1.42 for predicting no change", "least_change_taken_as_resolved": "0.95 eV"}}}, "known_limit": "Where our DFT code holds a lanthanide's 4f shell in the core, it uses pslibrary's PAW files with an added f projector. That projector was set by agreement with VASP, so a repeat in VASP isn't wholly independent. Our DFT code often warns that a k-mesh, which is shifted off Γ, lacks the crystal's symmetry. For 107 bulk crystals with that warning, the HSE06 gaps were within 0.1 eV of VASP's. Its effect on the slabs is untested.", "warnings": ["The 4f electrons of Lu are held in the core, as for a trivalent atom, by pslibrary's PAW files with an added f projector that was set by agreement with VASP.", "Nothing tests how far the two crystals would react in time, or whether this interface could be grown. Other faces, endings or oxygen contents can give very different values."], "substrate": {"formula": "Lu2Si2O7", "space_group": "C2/m", "lattice_lengths_A": [6.701, 8.735, 4.699], "face": "(110)", "cells_in_the_ending": 1, "outer_planes_before_relaxing": "O₂, Lu at 0.4 Å, Si at 0.9 Å, O at 1.6 Å", "on_the_relaxed_bare_face": "each element's outermost atom lies at a depth of 0.0 Å for O, 0.6 Å for Lu and 0.9 Å for Si", "hse06_gap_eV": 6.72, "r2scan_rvv10_gap_without_spin_orbit_coupling_eV": 5.47, "spin_orbit_coupling_included": true, "bare_ionisation_energy_eV": 8.27, "bare_electron_affinity_eV": 1.54}, "film": {"formula": "MoS2", "space_group": "R3m", "lattice_lengths_A": [3.178, 3.178, 18.608], "face": "(0001)", "cells_in_the_ending": 1, "outer_planes_before_relaxing": "S, Mo at 1.6 Å", "on_the_relaxed_bare_face": "each element's outermost atom lies at a depth of 0.0 Å for S and 1.6 Å for Mo", "note": "The lattice lengths are the unstrained crystal's, and the bare levels the strained film's.", "hse06_gap_eV": 1.41, "r2scan_rvv10_gap_without_spin_orbit_coupling_eV": 1.02, "spin_orbit_coupling_included": true, "bare_ionisation_energy_eV": 5.67, "bare_electron_affinity_eV": 4.26}, "fit": "9 cells of MoS₂(0001) on 3 of Lu₂Si₂O₇(110), with [10-10] along [1-10], in 77.0 Å² and 240 atoms; the film is strained by +2.5% and −4.5% in the plane and +1.1% along its normal", "values": {"valence_offset_eV": 2.47, "conduction_offset_eV": -2.84, "work_of_separation_J_per_m2": 0.35, "shortest_distance_across_A": 2.89, "interface_dipole_eV": -0.13, "alignment": "straddling (type I), with the lower conduction edge in MoS₂ and the higher valence edge in MoS₂"}, "standard_errors": {}, "definitions": {"valence_offset_eV": "The film's valence edge less the substrate's.", "conduction_offset_eV": "The film's conduction edge less the substrate's.", "work_of_separation_J_per_m2": "The energy to part the interface into two relaxed slabs, with the film still strained.", "shortest_distance_across_A": "The shortest distance between an atom of the substrate and one of the film.", "interface_dipole_eV": "How far joining raises the film's levels against the substrate's, from where a common vacuum level puts them."}, "search": ["the learned potential PET-MAD, with D3's dispersion, relaxed 32 placings, and has a work of separation of 0.38 J/m² for this one", "Lu₂Si₂O₇ ends, before relaxing and in one cell of its face, in O₂, Lu at 0.4 Å, Si at 0.9 Å, O at 1.6 Å", "MoS₂ ends, before relaxing and in one cell of its face, in S, Mo at 1.6 Å"], "other_endings": [], "bonding": "shortest distance across 2.89 Å (S–O, the film's atom first); contacts within 1.17 times their covalent radii and 0.7 Å of both atoms' shortest: S–Lu 1.3 per nm² at 3.27 Å", "structure": {"cell_A": [[-0.704, 5.46, 0.0], [-14.098, 0.0, 0.0], [0.0, 0.0, 57.6]], "symbols": "O O Lu Si O O O Si Lu O O O O Lu Si O O O Si Lu O O O O Lu Si O O O Si Lu O O O O Lu Si O O O Si Lu O O O O Lu Si O O O Si Lu O O O O Lu Si O O O Si Lu O O O O Lu Si O O O Si Lu O O O O Lu Si O O O Si Lu O O O O Lu Si O O O Si Lu O O O O Lu Si O O O Si Lu O O O O Lu Si O O O Si Lu O O O O Lu Si O O O Si Lu O O S Mo S S Mo S S Mo S S Mo S S Mo S S Mo S S Mo S S Mo S S Mo S S Mo S S Mo S S Mo S S Mo S S Mo S S Mo S S Mo S S Mo S S Mo S S Mo S S Mo S S Mo S S Mo S S Mo S S Mo S S Mo S S Mo S S Mo S S Mo S S Mo S S Mo S S Mo S S Mo S S Mo S S Mo S S Mo S S Mo S", "substrate_atoms": 132, "positions_from_the_learned_potential_A": [[-6.64, 0.37, 6.85], [-9.79, 2.68, 6.6], [-8.3, 4.0, 7.25], [-5.93, 1.65, 7.51], [-7.05, 2.63, 8.27], [-4.98, 1.12, 8.76], [-8.99, 4.35, 9.2], [-9.16, 0.08, 9.89], [-7.54, 2.99, 10.36], [-6.41, 4.87, 10.69], [-8.25, 1.0, 10.89], [-6.12, 2.26, 11.97], [-8.68, 3.92, 11.99], [-6.81, 0.26, 12.41], [-5.19, 3.27, 12.86], [-6.12, 4.41, 13.58], [-9.16, 2.4, 14.02], [-7.51, 0.4, 14.46], [-8.43, 1.53, 15.18], [-6.81, 4.55, 15.63], [-4.94, 0.88, 16.05], [-7.51, 2.54, 16.07], [-5.41, 3.79, 17.21], [-7.98, 5.45, 17.23], [-6.11, 1.78, 17.65], [-9.19, 4.8, 18.1], [-9.41, 0.48, 18.82], [-8.46, 3.93, 19.26], [-6.8, 1.93, 19.7], [-7.73, 3.06, 20.42], [-5.4, 0.62, 20.87], [-8.94, 2.41, 21.29], [-6.8, 4.07, 21.31], [-9.37, 5.34, 22.34], [-6.52, 1.47, 22.6], [-5.37, 3.34, 22.92], [-7.77, 0.78, 23.36], [-8.64, 1.94, 24.11], [-7.97, 5.1, 24.41], [-5.85, 3.73, 25.0], [-7.03, 4.67, 25.7], [-9.36, 2.3, 26.09], [-7.84, 3.65, 26.63], [-5.7, 0.55, 26.34], [-1.94, 0.37, 6.85], [-5.09, 2.68, 6.6], [-3.6, 4.0, 7.25], [-1.24, 1.65, 7.51], [-2.35, 2.63, 8.27], [-0.28, 1.12, 8.76], [-4.29, 4.35, 9.2], [-4.46, 0.08, 9.89], [-2.84, 2.99, 10.36], [-1.71, 4.87, 10.69], [-3.55, 1.0, 10.89], [-1.42, 2.26, 11.97], [-3.98, 3.92, 11.99], [-2.11, 0.26, 12.41], [-0.49, 3.27, 12.86], [-1.42, 4.41, 13.58], [-4.46, 2.4, 14.02], [-2.81, 0.4, 14.46], [-3.73, 1.53, 15.18], [-2.11, 4.55, 15.63], [-0.24, 0.88, 16.05], [-2.81, 2.54, 16.07], [-0.71, 3.79, 17.21], [-3.28, 5.45, 17.23], [-1.41, 1.78, 17.65], [-4.49, 4.8, 18.1], [-4.71, 0.48, 18.82], [-3.76, 3.93, 19.26], [-2.1, 1.93, 19.7], [-3.03, 3.06, 20.42], [-0.7, 0.62, 20.87], [-4.24, 2.41, 21.29], [-2.1, 4.07, 21.31], [-4.68, 5.34, 22.38], [-1.83, 1.49, 22.58], [-0.65, 3.34, 22.92], [-3.07, 0.8, 23.38], [-3.95, 1.97, 24.11], [-3.22, 5.19, 24.46], [-1.15, 3.68, 24.98], [-2.27, 4.67, 25.71], [-4.67, 2.35, 26.07], [-3.11, 3.65, 26.63], [-0.86, 0.47, 26.39], [-11.34, 0.37, 6.85], [-0.39, 2.68, 6.6], [-13.0, 4.0, 7.25], [-10.63, 1.65, 7.51], [-11.75, 2.63, 8.27], [-9.68, 1.12, 8.76], [-13.69, 4.35, 9.2], [-13.86, 0.08, 9.89], [-12.24, 2.99, 10.36], [-11.11, 4.87, 10.69], [-12.95, 1.0, 10.89], [-10.82, 2.26, 11.97], [-13.38, 3.92, 11.99], [-11.51, 0.26, 12.41], [-9.89, 3.27, 12.86], [-10.82, 4.41, 13.58], [-13.86, 2.4, 14.02], [-12.21, 0.4, 14.46], [-13.13, 1.53, 15.18], [-11.51, 4.55, 15.63], [-9.64, 0.88, 16.05], [-12.21, 2.54, 16.07], [-10.11, 3.79, 17.21], [-12.68, 5.45, 17.23], [-10.81, 1.78, 17.65], [-13.88, 4.8, 18.1], [-14.11, 0.48, 18.82], [-13.16, 3.93, 19.26], [-11.5, 1.93, 19.7], [-12.43, 3.06, 20.42], [-10.1, 0.62, 20.87], [-13.64, 2.41, 21.29], [-11.5, 4.07, 21.31], [-14.07, 5.34, 22.37], [-11.22, 1.48, 22.59], [-10.05, 3.34, 22.92], [-12.46, 0.79, 23.38], [-13.34, 1.95, 24.11], [-12.62, 5.16, 24.46], [-10.56, 3.65, 25.0], [-11.68, 4.64, 25.72], [-14.05, 2.32, 26.08], [-12.52, 3.63, 26.64], [-10.28, 0.45, 26.4], [-2.1, 0.87, 51.0], [-2.31, 2.69, 49.44], [-2.1, 0.87, 47.88], [-0.36, 0.24, 44.84], [-0.58, 2.06, 43.28], [-0.36, 0.24, 41.71], [-0.6, 2.06, 38.57], [-1.99, 0.84, 37.01], [-0.6, 2.06, 35.44], [-1.9, 0.81, 32.43], [-2.14, 2.62, 30.86], [-1.97, 0.8, 29.3], [-3.98, 3.3, 51.0], [-4.19, 5.12, 49.44], [-3.98, 3.3, 47.88], [-2.24, 2.67, 44.84], [-2.46, 4.48, 43.28], [-2.24, 2.67, 41.71], [-2.47, 4.49, 38.57], [-3.87, 3.27, 37.01], [-2.48, 4.49, 35.44], [-3.78, 3.23, 32.46], [-4.02, 5.04, 30.9], [-3.85, 3.21, 29.35], [-7.03, 2.69, 51.0], [-7.25, 4.51, 49.44], [-7.04, 2.69, 47.88], [-5.29, 2.06, 44.84], [-5.51, 3.88, 43.28], [-5.3, 2.06, 41.71], [-5.53, 3.88, 38.57], [-6.92, 2.66, 37.01], [-5.53, 3.88, 35.44], [-6.87, 2.63, 32.46], [-7.07, 4.45, 30.89], [-6.82, 2.63, 29.34], [-5.15, 0.27, 51.0], [-5.37, 2.08, 49.44], [-5.16, 0.27, 47.88], [-4.12, 5.09, 44.84], [-3.63, 1.45, 43.28], [-4.12, 5.09, 41.71], [-3.65, 1.45, 38.57], [-5.04, 0.24, 37.01], [-3.65, 1.45, 35.44], [-4.98, 0.19, 32.48], [-5.2, 2.0, 30.93], [-4.97, 0.21, 29.35], [-10.09, 2.09, 51.0], [-10.3, 3.9, 49.44], [-10.09, 2.09, 47.88], [-8.35, 1.45, 44.84], [-8.57, 3.27, 43.28], [-8.35, 1.45, 41.71], [-8.58, 3.27, 38.57], [-9.98, 2.06, 37.01], [-8.59, 3.27, 35.44], [-9.93, 2.04, 32.39], [-10.12, 3.87, 30.84], [-9.88, 2.06, 29.27], [-8.91, 5.12, 51.0], [-8.42, 1.48, 49.44], [-8.91, 5.12, 47.88], [-7.17, 4.49, 44.84], [-6.69, 0.84, 43.28], [-7.18, 4.49, 41.71], [-6.7, 0.85, 38.57], [-8.8, 5.09, 37.01], [-6.71, 0.85, 35.44], [-8.76, 5.07, 32.44], [-8.24, 1.42, 30.86], [-8.71, 5.08, 29.3], [-13.14, 1.48, 51.0], [-13.36, 3.3, 49.44], [-13.14, 1.48, 47.88], [-11.4, 0.85, 44.84], [-11.62, 2.66, 43.28], [-11.41, 0.85, 41.71], [-11.64, 2.67, 38.57], [-13.03, 1.45, 37.01], [-11.64, 2.67, 35.44], [-12.97, 1.43, 32.36], [-13.18, 3.25, 30.81], [-12.98, 1.42, 29.24], [-11.97, 4.51, 51.0], [-11.48, 0.87, 49.44], [-11.97, 4.51, 47.88], [-10.23, 3.88, 44.84], [-9.74, 0.24, 43.28], [-10.23, 3.88, 41.71], [-9.76, 0.24, 38.57], [-11.85, 4.48, 37.01], [-9.76, 0.24, 35.44], [-11.8, 4.47, 32.38], [-11.3, 0.82, 30.81], [-11.77, 4.47, 29.27], [-0.92, 3.91, 51.0], [-0.43, 0.26, 49.44], [-0.93, 3.91, 47.88], [-13.28, 3.27, 44.84], [-13.5, 5.09, 43.28], [-13.29, 3.27, 41.71], [-13.52, 5.09, 38.57], [-0.81, 3.88, 37.01], [-13.52, 5.09, 35.44], [-0.73, 3.86, 32.39], [-0.27, 0.2, 30.81], [-0.77, 3.83, 29.25]], "relaxed_positions_A": [[-6.64, 0.37, 6.85], [-9.79, 2.68, 6.6], [-8.3, 4.0, 7.25], [-5.93, 1.65, 7.51], [-7.05, 2.63, 8.27], [-4.98, 1.12, 8.76], [-8.99, 4.35, 9.2], [-9.16, 0.08, 9.89], [-7.54, 2.99, 10.36], [-6.41, 4.87, 10.69], [-8.25, 1.0, 10.89], [-6.12, 2.26, 11.97], [-8.68, 3.92, 11.99], [-6.81, 0.26, 12.41], [-5.19, 3.27, 12.86], [-6.12, 4.41, 13.58], [-9.16, 2.4, 14.02], [-7.51, 0.4, 14.46], [-8.43, 1.53, 15.18], [-6.81, 4.55, 15.63], [-4.94, 0.88, 16.05], [-7.51, 2.54, 16.07], [-5.41, 3.79, 17.21], [-7.98, 5.45, 17.23], [-6.11, 1.78, 17.65], [-9.19, 4.8, 18.1], [-9.41, 0.48, 18.82], [-8.46, 3.93, 19.26], [-6.8, 1.93, 19.7], [-7.73, 3.06, 20.42], [-5.4, 0.62, 20.87], [-8.94, 2.41, 21.29], [-6.8, 4.07, 21.31], [-9.39, 5.33, 22.34], [-6.52, 1.48, 22.56], [-5.38, 3.33, 22.88], [-7.77, 0.78, 23.33], [-8.65, 1.93, 24.08], [-7.94, 5.12, 24.39], [-5.84, 3.7, 24.97], [-7.01, 4.66, 25.66], [-9.35, 2.31, 26.03], [-7.85, 3.65, 26.6], [-5.66, 0.53, 26.31], [-1.94, 0.37, 6.85], [-5.09, 2.68, 6.6], [-3.6, 4.0, 7.25], [-1.24, 1.65, 7.51], [-2.35, 2.63, 8.27], [-0.28, 1.12, 8.76], [-4.29, 4.35, 9.2], [-4.46, 0.08, 9.89], [-2.84, 2.99, 10.36], [-1.71, 4.87, 10.69], [-3.55, 1.0, 10.89], [-1.42, 2.26, 11.97], [-3.98, 3.92, 11.99], [-2.11, 0.26, 12.41], [-0.49, 3.27, 12.86], [-1.42, 4.41, 13.58], [-4.46, 2.4, 14.02], [-2.81, 0.4, 14.46], [-3.73, 1.53, 15.18], [-2.11, 4.55, 15.63], [-0.24, 0.88, 16.05], [-2.81, 2.54, 16.07], [-0.71, 3.79, 17.21], [-3.28, 5.45, 17.23], [-1.41, 1.78, 17.65], [-4.49, 4.8, 18.1], [-4.71, 0.48, 18.82], [-3.76, 3.93, 19.26], [-2.1, 1.93, 19.7], [-3.03, 3.06, 20.42], [-0.7, 0.62, 20.87], [-4.24, 2.41, 21.29], [-2.1, 4.07, 21.31], [-4.69, 5.33, 22.36], [-1.82, 1.48, 22.56], [-0.67, 3.33, 22.87], [-3.07, 0.8, 23.34], [-3.96, 1.97, 24.06], [-3.22, 5.19, 24.44], [-1.13, 3.68, 24.95], [-2.26, 4.66, 25.67], [-4.64, 2.33, 26.0], [-3.11, 3.65, 26.58], [-0.86, 0.47, 26.36], [-11.34, 0.37, 6.85], [-0.39, 2.68, 6.6], [-13.0, 4.0, 7.25], [-10.63, 1.65, 7.51], [-11.75, 2.63, 8.27], [-9.68, 1.12, 8.76], [-13.69, 4.35, 9.2], [-13.86, 0.08, 9.89], [-12.24, 2.99, 10.36], [-11.11, 4.87, 10.69], [-12.95, 1.0, 10.89], [-10.82, 2.26, 11.97], [-13.38, 3.92, 11.99], [-11.51, 0.26, 12.41], [-9.89, 3.27, 12.86], [-10.82, 4.41, 13.58], [-13.86, 2.4, 14.02], [-12.21, 0.4, 14.46], [-13.13, 1.53, 15.18], [-11.51, 4.55, 15.63], [-9.64, 0.88, 16.05], [-12.21, 2.54, 16.07], [-10.11, 3.79, 17.21], [-12.68, 5.45, 17.23], [-10.81, 1.78, 17.65], [-13.88, 4.8, 18.1], [-14.11, 0.48, 18.82], [-13.16, 3.93, 19.26], [-11.5, 1.93, 19.7], [-12.43, 3.06, 20.42], [-10.1, 0.62, 20.87], [-13.64, 2.41, 21.29], [-11.5, 4.07, 21.31], [-14.09, 5.33, 22.35], [-11.22, 1.48, 22.56], [-10.06, 3.33, 22.88], [-12.46, 0.79, 23.34], [-13.35, 1.95, 24.07], [-12.62, 5.16, 24.43], [-10.54, 3.67, 24.96], [-11.68, 4.64, 25.67], [-14.03, 2.32, 26.02], [-12.52, 3.62, 26.59], [-10.29, 0.46, 26.37], [-2.13, 0.87, 51.08], [-2.35, 2.68, 49.51], [-2.13, 0.87, 47.95], [-0.39, 0.23, 44.91], [-0.61, 2.05, 43.35], [-0.4, 0.23, 41.79], [-0.63, 2.05, 38.64], [-2.02, 0.84, 37.08], [-0.63, 2.05, 35.52], [-1.89, 0.81, 32.41], [-2.14, 2.62, 30.85], [-1.97, 0.81, 29.29], [-4.01, 3.29, 51.08], [-4.23, 5.11, 49.51], [-4.01, 3.29, 47.95], [-2.27, 2.66, 44.91], [-2.49, 4.48, 43.35], [-2.28, 2.66, 41.79], [-2.51, 4.48, 38.64], [-3.9, 3.26, 37.08], [-2.51, 4.48, 35.52], [-3.78, 3.23, 32.46], [-4.02, 5.05, 30.89], [-3.85, 3.22, 29.35], [-7.07, 2.69, 51.08], [-7.28, 4.5, 49.51], [-7.07, 2.69, 47.95], [-5.33, 2.05, 44.91], [-5.54, 3.87, 43.35], [-5.33, 2.05, 41.79], [-5.56, 3.87, 38.64], [-6.95, 2.66, 37.08], [-5.57, 3.87, 35.52], [-6.89, 2.63, 32.46], [-7.07, 4.45, 30.89], [-6.83, 2.64, 29.33], [-5.19, 0.26, 51.08], [-5.4, 2.08, 49.51], [-5.19, 0.26, 47.95], [-4.15, 5.09, 44.91], [-3.66, 1.44, 43.35], [-4.16, 5.09, 41.79], [-3.68, 1.45, 38.64], [-5.07, 0.23, 37.08], [-3.69, 1.45, 35.52], [-4.98, 0.19, 32.47], [-5.2, 2.01, 30.93], [-4.98, 0.21, 29.34], [-10.12, 2.08, 51.08], [-10.34, 3.89, 49.51], [-10.12, 2.08, 47.95], [-8.38, 1.45, 44.91], [-8.6, 3.26, 43.35], [-8.39, 1.45, 41.79], [-8.62, 3.27, 38.64], [-10.01, 2.05, 37.08], [-8.62, 3.27, 35.52], [-9.94, 2.04, 32.38], [-10.12, 3.87, 30.83], [-9.88, 2.06, 29.25], [-8.94, 5.11, 51.08], [-8.46, 1.47, 49.51], [-8.95, 5.11, 47.95], [-7.21, 4.48, 44.91], [-6.72, 0.84, 43.35], [-7.21, 4.48, 41.79], [-6.74, 0.84, 38.64], [-8.83, 5.08, 37.08], [-6.74, 0.84, 35.52], [-8.76, 5.07, 32.42], [-8.24, 1.43, 30.86], [-8.71, 5.08, 29.29], [-13.17, 1.47, 51.08], [-13.39, 3.29, 49.51], [-13.18, 1.47, 47.95], [-11.44, 0.84, 44.91], [-11.65, 2.66, 43.35], [-11.44, 0.84, 41.79], [-11.67, 2.66, 38.64], [-13.06, 1.44, 37.08], [-11.68, 2.66, 35.52], [-12.97, 1.43, 32.35], [-13.18, 3.25, 30.79], [-12.98, 1.43, 29.22], [-12.0, 4.51, 51.08], [-11.51, 0.86, 49.51], [-12.0, 4.51, 47.95], [-10.26, 3.87, 44.91], [-9.77, 0.23, 43.35], [-10.27, 3.87, 41.79], [-9.79, 0.23, 38.64], [-11.89, 4.48, 37.08], [-9.8, 0.23, 35.52], [-11.81, 4.48, 32.37], [-11.3, 0.83, 30.79], [-11.77, 4.48, 29.25], [-0.96, 3.9, 51.08], [-0.47, 0.26, 49.51], [-0.96, 3.9, 47.95], [-13.32, 3.27, 44.91], [-13.53, 5.08, 43.35], [-13.32, 3.27, 41.79], [-13.55, 5.09, 38.64], [-0.84, 3.87, 37.08], [-13.55, 5.09, 35.52], [-0.73, 3.86, 32.37], [-0.27, 0.21, 30.8], [-0.78, 3.83, 29.24]], "largest_force_eV_per_A": 0.042}, "run_times": ["structure search with the learned potential PET-MAD and D3 (240 atoms): 506 s on 16 vCPUs (AMD EPYC).", "r²SCAN+rVV10 potentials and edges of a bulk crystal in our DFT code (11 atoms): 4 s on 16 vCPUs (AMD EPYC).", "HSE06 band edges of a bulk crystal in our DFT code (11 atoms): 17 s on 16 vCPUs (AMD EPYC).", "r²SCAN+rVV10 potentials and edges of a bulk crystal in our DFT code (3 atoms): 9 s on 16 vCPUs (AMD EPYC).", "HSE06 band edges of a bulk crystal in our DFT code (3 atoms): 17 s on 16 vCPUs (AMD EPYC).", "r²SCAN+rVV10 relaxation of a slab in our DFT code, 3 runs (132 to 240 atoms): 522 to 14,362 s each on 16 vCPUs (AMD EPYC, Intel Xeon).", "r²SCAN+rVV10 single point of a slab in our DFT code, 2 runs (132 to 240 atoms): 326 to 3,805 s each on 16 vCPUs (Intel Xeon).", "r²SCAN+rVV10 relaxation of a slab in our DFT code (108 atoms): 37 s on 16 vCPUs (Intel Xeon).", "r²SCAN+rVV10 single point of a slab in our DFT code (108 atoms): 43 s on 16 vCPUs (Intel Xeon)."]}